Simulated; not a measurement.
{"material": "F-43m CdSe(110) on P2₁/m TiS₃(001)", "family": "junctions of semiconductors and insulators", "design": {"substrate": "TiS3", "film": "CdSe F-43m", "fit": 1}, "method": "One abrupt interface between two stoichiometric slabs in vacuum, at 0 K, with the film strained to the substrate. Indices are on the axes of each space group's standard setting. Each crystal was relaxed beforehand in r²SCAN+rVV10 in VASP. The learned potential PET-MAD ranked its faces and endings, and with D3 chose the arrangement, and but for magnetic metals and some other magnets set the film's thinning and inner displacements and each slab's far face, which DFT holds as they are. r²SCAN+rVV10 in our DFT code (PAW, 480 eV, dipole correction) relaxed up to 6 Å on each side of the interface, and the same atoms of each slab alone, for up to three pairs of endings. The values are those of the pair with the highest work of separation less the cost of its two cuts, which is the potential's less what the bare slabs gain in DFT. Band edges are those of the unstrained bulk crystals in HSE06, plus any spin–orbit shift from r²SCAN in VASP, lined up by the atoms' potentials in each slab's middle, and followed to the interface along any field there.", "check_against_measurements": {"summary": "The valence offsets were compared with published measurements on 103 pairs, whatever face was measured, and the conduction offsets on 40, many of them derived from measured gaps. They were 0.91 and 0.93 eV off (root mean square). Half of the valence offsets were within 0.38 eV, but 19 missed by over 1 eV, and the worst by 3.9 eV. Sorted afterwards, those with a face that is said to be made neutral by a partly filled plane, or with a warning of a field, did no better than predicting no change, and those with a gap of over 6 eV were about 1.2 eV off. The work and the dipole are unchecked. About a fifth of the library was added after this comparison: most of its magnets, ordered alloys and semimetals, every crystal of over 24 atoms, and those with Pr, Nd or a noble gas.", "properties": {"valence offset": {"bar": "missed, with a mean error in a change of 0.92 eV, against a bar of 0.35 and 1.76 for predicting no change", "least_change_taken_as_resolved": "0.95 eV"}, "conduction offset": {"bar": "missed, with a mean error in a change of 0.70 eV, against a bar of 0.35 and 1.42 for predicting no change", "least_change_taken_as_resolved": "0.95 eV"}}}, "known_limit": "Our DFT code often warns that a k-mesh, which is shifted off Γ, lacks the crystal's symmetry. For 107 bulk crystals with that warning, the HSE06 gaps were within 0.1 eV of VASP's. Its effect on the slabs is untested.", "warnings": ["Nothing tests how far the two crystals would react in time, or whether this interface could be grown. Other faces, endings or oxygen contents can give very different values."], "substrate": {"formula": "TiS3", "space_group": "P2_1/m", "lattice_lengths_A": [4.988, 3.403, 8.81], "face": "(001)", "cells_in_the_ending": 1, "outer_planes_before_relaxing": "S₂, Ti at 1.5 Å, S at 2.4 Å", "on_the_relaxed_bare_face": "each element's outermost atom lies at a depth of 0.0 Å for S and 1.5 Å for Ti", "hse06_gap_eV": 1.09, "r2scan_rvv10_gap_without_spin_orbit_coupling_eV": 0.49, "spin_orbit_coupling_included": false, "bare_ionisation_energy_eV": 5.85, "bare_electron_affinity_eV": 4.76}, "film": {"formula": "CdSe", "space_group": "F-43m", "lattice_lengths_A": [6.111, 6.111, 6.111], "face": "(110)", "cells_in_the_ending": 1, "outer_planes_before_relaxing": "CdSe, CdSe at 2.2 Å", "on_the_relaxed_bare_face": "each element's outermost atom lies at a depth of 0.0 Å for Se and 0.8 Å for Cd", "note": "The lattice lengths are the unstrained crystal's, and the bare levels the strained film's.", "hse06_gap_eV": 1.39, "r2scan_rvv10_gap_without_spin_orbit_coupling_eV": 1.01, "spin_orbit_coupling_included": true, "bare_ionisation_energy_eV": 6.15, "bare_electron_affinity_eV": 4.76}, "fit": "2 cells of CdSe(110) on 3 of TiS₃(001), with [001] along [1-10], in 50.9 Å² and 116 atoms; the film is strained by +0.0% and −3.5% in the plane and +1.8% along its normal", "values": {"valence_offset_eV": -0.23, "conduction_offset_eV": 0.08, "work_of_separation_J_per_m2": 0.24, "shortest_distance_across_A": 3.5, "interface_dipole_eV": 0.07, "alignment": "between types I and II, as the two conduction edges are nearly level"}, "standard_errors": {}, "definitions": {"valence_offset_eV": "The film's valence edge less the substrate's.", "conduction_offset_eV": "The film's conduction edge less the substrate's.", "work_of_separation_J_per_m2": "The energy to part the interface into two relaxed slabs, with the film still strained.", "shortest_distance_across_A": "The shortest distance between an atom of the substrate and one of the film.", "interface_dipole_eV": "How far joining raises the film's levels against the substrate's, from where a common vacuum level puts them."}, "search": ["the learned potential PET-MAD, with D3's dispersion, relaxed 32 placings, and has a work of separation of 0.25 J/m² for this one", "TiS₃ ends, before relaxing and in one cell of its face, in S₂, Ti at 1.5 Å, S at 2.4 Å", "CdSe ends, before relaxing and in one cell of its face, in CdSe, CdSe at 2.2 Å"], "other_endings": [], "bonding": "shortest distance across 3.50 Å (Se–S, the film's atom first); contacts within 1.17 times their covalent radii and 0.7 Å of both atoms' shortest: none", "structure": {"cell_A": [[3.403, 4.988, 0.0], [-6.806, 4.988, 0.0], [0.0, 0.0, 64.0]], "symbols": "S S Ti S S Ti S S S S Ti S S Ti S S S S Ti S S Ti S S S S Ti S S Ti S S S S Ti S S Ti S S S S Ti S S Ti S S S S Ti S S Ti S S S S Ti S S Ti S S S S Ti S S Ti S S Cd Se Cd Se Cd Se Cd Se Cd Se Cd Se Cd Se Cd Se Cd Se Cd Se Cd Se Cd Se Cd Se Cd Se Cd Se Cd Se Cd Se Cd Se Cd Se Cd Se Cd Se Cd Se", "substrate_atoms": 72, "positions_from_the_learned_potential_A": [[-5.95, 4.88, 7.74], [-2.56, 6.91, 7.75], [-0.85, 5.89, 9.24], [-4.25, 3.4, 10.14], [-2.55, 5.89, 11.01], [-2.55, 8.38, 11.9], [-0.85, 7.36, 13.39], [-4.25, 4.4, 13.42], [-2.55, 6.02, 16.45], [-2.55, 8.05, 16.48], [-0.85, 7.02, 17.97], [-4.25, 4.53, 18.87], [-2.55, 7.02, 19.74], [-5.96, 4.53, 20.64], [-4.25, 3.51, 22.13], [-0.85, 5.53, 22.15], [-2.55, 7.16, 25.19], [-2.55, 9.18, 25.22], [-4.25, 3.17, 26.7], [-0.85, 5.67, 27.6], [-2.55, 8.16, 28.47], [-2.55, 5.66, 29.36], [-4.27, 4.64, 30.83], [-0.86, 6.67, 30.88], [0.86, 4.88, 7.74], [0.84, 1.92, 7.75], [-4.25, 5.89, 9.24], [-4.25, 8.39, 10.14], [-5.95, 5.89, 11.01], [0.85, 3.39, 11.9], [-4.25, 7.36, 13.39], [2.55, 4.4, 13.42], [-5.96, 6.02, 16.45], [0.85, 3.06, 16.48], [-4.25, 7.02, 17.97], [2.55, 4.53, 18.87], [0.85, 2.03, 19.74], [0.85, 4.53, 20.64], [-4.25, 8.49, 22.13], [-4.25, 5.53, 22.15], [0.85, 2.17, 25.19], [0.85, 4.2, 25.22], [-4.25, 8.16, 26.7], [-4.25, 5.67, 27.6], [0.85, 3.17, 28.47], [-5.96, 5.67, 29.36], [2.55, 4.65, 30.87], [-4.23, 6.67, 30.86], [-2.55, 4.88, 7.74], [-2.56, 1.92, 7.75], [-0.85, 0.9, 9.24], [-0.85, 3.4, 10.14], [0.85, 5.89, 11.01], [-2.55, 3.39, 11.9], [-0.85, 2.37, 13.39], [-0.85, 4.4, 13.42], [0.85, 6.02, 16.45], [-2.55, 3.06, 16.48], [-0.85, 2.03, 17.97], [-0.85, 4.53, 18.87], [-2.55, 2.03, 19.74], [-2.55, 4.53, 20.64], [-0.85, 3.51, 22.13], [2.55, 5.53, 22.15], [-2.55, 2.17, 25.19], [-2.55, 4.2, 25.22], [-0.85, 3.17, 26.7], [-0.85, 0.67, 27.59], [-2.55, 3.17, 28.46], [0.85, 5.66, 29.36], [-0.83, 4.64, 30.86], [-0.87, 1.69, 30.84], [-3.64, 6.09, 55.5], [-2.68, 3.83, 56.26], [-3.4, 2.75, 53.99], [-2.61, 7.71, 53.78], [-3.41, 6.45, 51.6], [-2.63, 3.93, 51.7], [-3.38, 2.75, 49.46], [-2.6, 7.71, 49.46], [-3.38, 6.49, 47.26], [-2.6, 3.97, 47.26], [-3.38, 2.75, 45.06], [-2.6, 7.71, 45.06], [-3.38, 6.49, 42.87], [-2.6, 3.97, 42.86], [-3.38, 2.75, 40.67], [-2.6, 7.71, 40.66], [-3.38, 6.45, 38.5], [-2.61, 3.93, 38.44], [-3.37, 2.76, 36.16], [-2.59, 7.72, 36.33], [-3.57, 6.1, 34.56], [-2.66, 3.81, 33.88], [-0.23, 3.59, 55.5], [0.72, 1.33, 56.26], [0.0, 0.26, 53.99], [0.79, 5.22, 53.78], [-0.0, 3.95, 51.6], [0.77, 1.44, 51.7], [0.02, 0.25, 49.46], [0.8, 5.22, 49.46], [0.02, 3.99, 47.26], [0.8, 1.48, 47.26], [0.02, 0.25, 45.06], [0.8, 5.22, 45.06], [0.02, 3.99, 42.87], [0.8, 1.48, 42.86], [0.02, 0.25, 40.67], [0.8, 5.22, 40.66], [0.02, 3.96, 38.5], [0.8, 1.44, 38.45], [0.02, 0.27, 36.18], [0.8, 5.22, 36.32], [-0.18, 3.62, 34.55], [0.76, 1.33, 33.92]], "relaxed_positions_A": [[-5.95, 4.88, 7.74], [-2.56, 6.91, 7.75], [-0.85, 5.89, 9.24], [-4.25, 3.4, 10.14], [-2.55, 5.89, 11.01], [-2.55, 8.38, 11.9], [-0.85, 7.36, 13.39], [-4.25, 4.4, 13.42], [-2.55, 6.02, 16.45], [-2.55, 8.05, 16.48], [-0.85, 7.02, 17.97], [-4.25, 4.53, 18.87], [-2.55, 7.02, 19.74], [-5.96, 4.53, 20.64], [-4.25, 3.51, 22.13], [-0.85, 5.53, 22.15], [-2.55, 7.16, 25.19], [-2.55, 9.18, 25.22], [-4.25, 3.17, 26.7], [-0.85, 5.67, 27.6], [-2.55, 8.16, 28.48], [-2.55, 5.66, 29.37], [-4.27, 4.64, 30.84], [-0.86, 6.68, 30.89], [0.86, 4.88, 7.74], [0.84, 1.92, 7.75], [-4.25, 5.89, 9.24], [-4.25, 8.39, 10.14], [-5.95, 5.89, 11.01], [0.85, 3.39, 11.9], [-4.25, 7.36, 13.39], [2.55, 4.4, 13.42], [-5.96, 6.02, 16.45], [0.85, 3.06, 16.48], [-4.25, 7.02, 17.97], [2.55, 4.53, 18.87], [0.85, 2.03, 19.74], [0.85, 4.53, 20.64], [-4.25, 8.49, 22.13], [-4.25, 5.53, 22.15], [0.85, 2.17, 25.19], [0.85, 4.2, 25.22], [-4.25, 8.16, 26.7], [-4.25, 5.67, 27.6], [0.85, 3.17, 28.48], [-5.96, 5.67, 29.37], [2.55, 4.66, 30.89], [-4.24, 6.68, 30.88], [-2.55, 4.88, 7.74], [-2.56, 1.92, 7.75], [-0.85, 0.9, 9.24], [-0.85, 3.4, 10.14], [0.85, 5.89, 11.01], [-2.55, 3.39, 11.9], [-0.85, 2.37, 13.39], [-0.85, 4.4, 13.42], [0.85, 6.02, 16.45], [-2.55, 3.06, 16.48], [-0.85, 2.03, 17.97], [-0.85, 4.53, 18.87], [-2.55, 2.03, 19.74], [-2.55, 4.53, 20.64], [-0.85, 3.51, 22.13], [2.55, 5.53, 22.15], [-2.55, 2.17, 25.19], [-2.55, 4.2, 25.22], [-0.85, 3.17, 26.7], [-0.85, 0.67, 27.6], [-2.55, 3.17, 28.47], [0.85, 5.67, 29.37], [-0.84, 4.64, 30.86], [-0.86, 1.7, 30.84], [-3.63, 6.08, 55.5], [-2.68, 3.82, 56.26], [-3.4, 2.75, 53.99], [-2.61, 7.71, 53.79], [-3.4, 6.44, 51.61], [-2.63, 3.93, 51.71], [-3.38, 2.74, 49.47], [-2.6, 7.71, 49.47], [-3.38, 6.48, 47.27], [-2.6, 3.97, 47.27], [-3.38, 2.74, 45.07], [-2.6, 7.71, 45.07], [-3.38, 6.48, 42.87], [-2.6, 3.97, 42.87], [-3.38, 2.74, 40.67], [-2.6, 7.71, 40.67], [-3.38, 6.45, 38.51], [-2.61, 3.93, 38.44], [-3.37, 2.76, 36.17], [-2.59, 7.71, 36.33], [-3.57, 6.1, 34.56], [-2.65, 3.81, 33.88], [-0.23, 3.59, 55.5], [0.72, 1.33, 56.26], [0.01, 0.26, 53.99], [0.79, 5.22, 53.79], [-0.0, 3.95, 51.61], [0.78, 1.43, 51.71], [0.02, 0.25, 49.47], [0.8, 5.22, 49.47], [0.02, 3.99, 47.27], [0.8, 1.48, 47.27], [0.02, 0.25, 45.07], [0.8, 5.22, 45.07], [0.02, 3.99, 42.87], [0.8, 1.48, 42.87], [0.02, 0.25, 40.67], [0.8, 5.22, 40.67], [0.02, 3.96, 38.51], [0.8, 1.45, 38.45], [0.03, 0.26, 36.19], [0.8, 5.22, 36.32], [-0.18, 3.62, 34.55], [0.76, 1.32, 33.93]], "largest_force_eV_per_A": 0.013}, "run_times": ["structure search with the learned potential PET-MAD and D3 (116 atoms): 245 s on 16 vCPUs (AMD EPYC).", "r²SCAN+rVV10 potentials and edges of a bulk crystal in our DFT code, 2 runs (2 to 8 atoms): 4 to 6 s each on 16 vCPUs (AMD EPYC, Intel Xeon).", "HSE06 band edges of a bulk crystal in our DFT code, 2 runs (2 to 8 atoms): 6 to 11 s each on 16 vCPUs (AMD EPYC, Intel Xeon).", "r²SCAN+rVV10 relaxation of a slab in our DFT code, 3 runs (44 to 116 atoms): 69 to 513 s each on 16 vCPUs (Intel Xeon).", "r²SCAN+rVV10 single point of a slab in our DFT code, 3 runs (44 to 116 atoms): 64 to 646 s each on 16 vCPUs (Intel Xeon)."]}